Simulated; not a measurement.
{"formula": "FeNiPd4", "space_group": "Cmmm", "property": "orbital make-up of the electronic states", "method": {"name": "r²SCAN, with Löwdin's projections of the states", "program": "our DFT code", "known_error": "In our tests on 61 crystals, our DFT code and VASP agreed within 0.05 eV on a centre and 1 point on a share nine times in ten, but another choice of orbitals often changes a share by 10 to 60% of itself, and typically moves a centre by 0.1 eV, or by 0.3 for an early metal's d and 0.7 for a metal's p."}, "notes": ["Our DFT code projects the states on free atoms' orbitals, made orthogonal by Löwdin's method, and our own script averages over energy, so counts and shares are approximate.", "A shell's centre is the mean energy of the middle 80% of its filled states, over all its element's atoms, and its marks are the means around their 10% and 90% points. Its count includes its share of the bonds, so a formally empty shell has one too.", "Energies are from the Fermi level, and states are counted down to −12 eV. A shell may have gaps between its marks, so its centre is a mean and needn't be a level. Weight in a distant band can pull a mark far out, and the centre too.", "Densities of states are of both spins, and are converged to about 5%, except beside narrow peaks and in dips. Those at the Fermi level are averaged over about 0.1 eV, so beside a steep edge they take in its tail.", "The rest of the states lies in shells that aren't named, such as most elements' outer s, or in no orbital, as between the atoms. Most metals' empty p shells aren't projected on, so their neighbours' counts and shares take in part of that weight.", "The remaining notes are on the crystal's structure and ground state.", "r²SCAN can give a metal moments that are too large, or that the real one lacks, and can choose the wrong order."], "values": {"filled_shells": {"Fe 3d": {"electrons_per_atom": 6.4, "centre_eV": -4.06, "lower_mark_eV": -5.6, "upper_mark_eV": -1.3}, "Ni 3d": {"electrons_per_atom": 8.7, "centre_eV": -2.1, "lower_mark_eV": -4.2, "upper_mark_eV": -0.7}, "Pd 4d": {"electrons_per_atom": 9.3, "centre_eV": -3.05, "lower_mark_eV": -5.1, "upper_mark_eV": -1.1}}, "states_at_the_fermi_level_per_eV_per_atom": 0.6, "mean_states_per_eV_per_atom_in_ranges_from_the_fermi_level": {"−1.5 to 0 eV": 1.31, "−0.3 to 0 eV": 0.52, "0 to 0.3 eV": 0.74, "0 to 1.5 eV": 0.76}, "shares_at_the_fermi_level_percent": {"Pd 4d": 44, "Ni 3d": 28, "Fe 3d": 11, "the rest": 17}, "states_at_the_fermi_level_per_eV_per_atom_of_its_element": {"Fe 3d": 0.39, "Ni 3d": 1.02, "Pd 4d": 0.4}}, "structure": {"cell": {"a": 3.888, "b": 10.988, "c": 3.889}, "sites": [["Fe", "2a", 0, 0, 0], ["Ni", "2c", 0.5, 0, 0.5], ["Pd", "4i", 0, 0.344, 0], ["Pd", "4j", 0, 0.1576, 0.5]], "relaxed_in": "r²SCAN", "starting_structure": "a guess, made by putting other elements into another crystal's structure, and relaxing or resizing it with learned potentials"}, "ground_state": {"method": "r²SCAN", "program": "our DFT code", "energy_above_hull_meV_per_atom": 0, "magnetic_order": "ferromagnetic"}, "notes_on_the_results": {"notes": ["Within 1.5 eV of the Fermi level the density of states, per eV and atom and averaged over about 0.1 eV, is highest (2.26) at the lower end of that range. Within 1.5 eV of the Fermi level it is lowest (0.30) at the upper end of that range."]}, "run_times": {"this_property": ["Our DFT code, r²SCAN single point with density of states (6 atoms, 900 k-points, 5,508-point k-mesh for the density of states, spin-polarised): 40 s on 16 vCPUs (AMD EPYC)."]}}